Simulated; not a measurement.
{"formula": "La4GeSi3", "space_group": "Pmm2", "property": "magnetic ground state among collinear orders", "method": {"name": "r²SCAN", "program": "dft", "known_error": "On metals with no moment on V to Ni or in an f shell in our tests, it told rightly whether a magnet has a net moment or is an antiferromagnet in 4 of 7, gave moments to 7 of 18 that have no magnetic order, and made weak magnets' moments several times too large. Its competing phases and elements may have used any of our builds. Put on one zero, their energies agreed within 0.13 meV per atom in nine of ten, but about one magnetic run in fifty ended in another state."}, "notes": ["The moments are spins alone, and a site's is that within a sphere whose radius is about 0.4 of its atom's shortest bond.", "A label such as La1 counts that element's sites, in the structure's order.", "The polarisation is averaged over about 0.1 eV.", "r²SCAN can give a metal moments that are too large, or that the real one lacks, and can choose the wrong order."], "caution": "Some of these results are doubtful; see the notes after them.", "values": {"magnetic_order": "ferrimagnetic", "kind_of_order_is_decided_in_this_method": true, "net_moment_μB_per_formula_unit": 0.02, "magnetisation_T": 0.001, "site_moments_μB": {"La1": 0.16, "La2": -0.15, "La3": -0.15, "La4": 0.16}, "spin_polarisation_at_fermi_level_percent": 0, "list_of_orders": [{"order": "the ground state's order (spins opposed in all of the La1–La3 pairs at 3.80 Å and all of the La2–La4 pairs at 3.83 Å)", "energy_meV_per_magnetic_atom": -15.2}, {"order": "another order (0.2 μB on only half of the La)", "energy_meV_per_magnetic_atom": -10.5}, {"order": "spins opposed in all of the La1–La3 pairs at 3.80 Å and none of the La2–La4 pairs at 3.83 Å (0.2 μB on only 3/4 of the La)", "energy_meV_per_magnetic_atom": -10.3}, {"order": "parallel spins (0.2 μB on only 3/4 of the La)", "energy_meV_per_magnetic_atom": 0}]}, "structure": {"cell": {"a": 4.03, "b": 4.565, "c": 11.39}, "sites": [["La", "1a", 0, 0, 0], ["La", "1b", 0, 0.5, 0.4975], ["La", "1c", 0.5, 0, 0.2822], ["La", "1d", 0.5, 0.5, 0.7831], ["Ge", "1a", 0, 0, 0.7099], ["Si", "1b", 0, 0.5, 0.2063], ["Si", "1c", 0.5, 0, 0.5704], ["Si", "1d", 0.5, 0.5, 0.0748]], "relaxed_in": "r²SCAN", "starting_structure": "a guess, made by putting other elements into another crystal's structure, and relaxing or resizing it with learned potentials"}, "ground_state": {"method": "r²SCAN", "program": "dft", "energy_above_hull_meV_per_atom": 15}, "notes_on_the_results": {"notes": ["By their coarse meshes of k-points, the list's energies can be several meV off.", "Spins are opposed in all of the La1–La3 pairs at 3.79 Å and in all of the La2–La4 pairs at 3.83 Å.", "This is the lowest state found from 16 collinear starts. The list's distances and energies, per La, are from rougher runs with fewer k-points, on the structure relaxed from parallel spins. With the two compared states relaxed and with the full k-points, this state lies 13.4 meV per La below parallel spins. The list leaves out further states, from −10.0 up."]}}